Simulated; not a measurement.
{"formula": "Y5W2C7", "space_group": "Cmmm", "property": "plasma frequency and Fermi velocity", "method": {"name": "r²SCAN", "program": "The DFT code and BoltzTraP2 26.3.1", "known_error": "In our tests on 28 metals, its plasma frequencies missed the measured ones by 13% in the median and were mostly too high, most of all in the magnets Fe and FeSn, at 1.7 and 2.6 times the measured."}, "notes": ["BoltzTraP2 interpolated the bands from 443 irreducible k-points. The sums over the Fermi surface are at 300 K, without spin–orbit coupling. The plasma frequency is Drude's, unscreened. All electrons are taken to have one mean free path λ, which isn't calculated. Correlations that make electrons heavier are left out."], "structure": {"cell": {"a": 8.063, "b": 14.81, "c": 3.414}, "sites": [["Y", "2a", 0, 0, 0], ["Y", "8q", 0.2019, 0.3709, 0.5], ["W", "4i", 0, 0.2131, 0], ["C", "2b", 0.5, 0, 0], ["C", "4e", 0.25, 0.25, 0], ["C", "4g", 0.333, 0, 0], ["C", "4j", 0, 0.1259, 0.5]], "relaxed_in": "r²SCAN", "starting_structure": "a guess, made by putting other elements into another crystal's structure, and relaxing or resizing it with learned potentials"}, "values": {"plasma_frequency_eV": 2.48, "rms_fermi_velocity_1e5_m_per_s": 4.62, "resistivity_times_mean_free_path_1e-16_ohm_m2": 40.6, "lowest_plasma_frequency_eV": 1.42, "highest_plasma_frequency_eV": 3.08, "resistivity_times_mean_free_path_along_best_axis_1e-16_ohm_m2": 29.1, "resistivity_times_mean_free_path_along_worst_axis_1e-16_ohm_m2": 98.0}, "ground_state": {"method": "r²SCAN", "program": "dft", "energy_above_hull_meV_per_atom": 0, "magnetic_order": "none"}, "notes_on_the_results": {"notes": ["The plasma frequency is 3.08 eV along a, 2.62 along c and 1.42 along b, with a root mean square of 2.48. On their own k-mesh, these sums have 0.16 states per eV and atom at the Fermi level.", "The resistivity times λ is 29.1 × 10⁻¹⁶ Ω m² along a, 34.1 along c and 98.0 along b, with a harmonic mean of 40.6."]}, "run_times": {"this_property": ["r²SCAN single point with band energies, 5 runs (14 atoms, 216 k-points): from 8 s (bands at 72 k-points) to 14 s (bands at 320 k-points) on 16 vCPUs (AMD EPYC), summing to 59 s.", "BoltzTraP2, band interpolation and Boltzmann transport, 3 runs (14 atoms, 4 bands): from 4 s (72 irreducible k-points) to 4 s (443 irreducible k-points) on 4 vCPUs (AMD EPYC), summing to 12 s.", "Together these used 17 vCPU-minutes."]}}